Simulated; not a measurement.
{"material": "Pm-3m PrMg(110) on P6₃mc GaN(11-20)", "family": "metals on semiconductors and insulators", "design": {"substrate": "GaN", "film": "PrMg", "fit": 1}, "method": "One abrupt interface between two stoichiometric slabs in vacuum, at 0 K, with the film strained to the substrate. Indices are on the axes of each space group's standard setting. Each crystal was relaxed beforehand in r²SCAN+rVV10 in VASP. The learned potential PET-MAD ranked its faces and endings, and with D3 chose the arrangement, and but for magnetic metals and some other magnets set the film's thinning and inner displacements and each slab's far face, which DFT holds as they are. r²SCAN+rVV10 in our DFT code (PAW, 480 eV, dipole correction) relaxed up to 6 Å on each side of the interface, and the same atoms of each slab alone, for up to three pairs of endings. The values are those of the pair with the highest work of separation less the cost of its two cuts, which is the potential's less what the bare slabs gain in DFT. Band edges are those of the unstrained bulk crystals in HSE06, plus any spin–orbit shift from r²SCAN in VASP, lined up by the atoms' potentials in each slab's middle, and followed to the interface along any field there.", "check_against_measurements": {"summary": "The barriers were compared with published measurements on 249 pairs, whatever face was measured and with a pair's two barriers related by its measured gap, and were 0.45 eV off for electrons and 0.53 for holes (root mean square), with the largest misses on wide gaps. Their differences between two substrates under one metal beat predicting none, though for electrons only narrowly without the gaps of over 5 eV, but those between two metals on one substrate didn't: they were 0.44 eV off against 0.38, though 70% of those measured at 0.2 eV or more had the right sign. The works were compared with those of 62 pairs, mostly from liquid drops on ceramics or glass and then raised by 28% (the median by which the solid metals' calculated surface energies exceed their liquids' measured surface tensions), and were 0.76 J/m² too high on average, most of all on nitrides, SiC and diamond, and their differences were worse than predicting none (1.04 against 0.54 J/m²). The dipole is unchecked. Where two metals' barriers were calculated to differ by 0.65 eV or more, the measured difference was typically a third of that, so a ranking of metals is the calculation's, and may not hold in real contacts. The 25 electron barriers that were calculated at 0.6 eV or less, with 1.5 eV or more for holes, were 0.5 eV too low on average. About a fifth of the library was added after this comparison: most of its magnets, ordered alloys and semimetals, every crystal of over 24 atoms, and those with Pr, Nd or a noble gas. Eleven electron barriers with those metals, seven of them Cr's, were then 0.77 eV off, or 0.43 without Cr on BN, which was 2.2 eV too low. Three more were stopped unfinished.", "properties": {"electron barrier": {"bar": "missed, with an error in a change of substrate of 0.63 eV, against a bar of 0.40 and 1.31 for predicting no change", "least_change_taken_as_resolved": "0.65 eV"}, "hole barrier": {"bar": "missed, with an error in a change of substrate of 0.80 eV, against a bar of 0.40 and 1.71 for predicting no change", "least_change_taken_as_resolved": "0.8 eV"}}, "failed": {"a barrier's change between two metals on one substrate": "an error of 0.44 eV, against a bar of 0.40 and 0.38 for predicting no change", "work of separation": "an error in a change of 1.04 J/m², against a bar of 0.45 and 0.54 for predicting no change"}}, "known_limit": "Against measurements of liquid metals on crystals with a gap, this method's works of separation did worse than predicting no change. They are those of ideal, clean faces, and can be many times the measured ones, above all on diamond, SiC and nitrides.", "warnings": ["The 4f electrons of Pr are held in the core, as for a trivalent atom, by pslibrary's PAW files with an added f projector that was set by agreement with VASP.", "Nothing tests how far the two crystals would react in time, or whether this interface could be grown. Other faces, endings or oxygen contents can give very different values."], "substrate": {"formula": "GaN", "space_group": "P6_3mc", "lattice_lengths_A": [3.182, 3.182, 5.183], "face": "(11-20)", "cells_in_the_ending": 1, "outer_planes_before_relaxing": "Ga₂N₂, Ga₂N₂ at 1.6 Å", "on_the_relaxed_bare_face": "each element's outermost atom lies at a depth of 0.0 Å for N and 0.2 Å for Ga", "hse06_gap_eV": 3.2, "r2scan_rvv10_gap_without_spin_orbit_coupling_eV": 2.32, "spin_orbit_coupling_included": true, "bare_ionisation_energy_eV": 6.62, "bare_electron_affinity_eV": 3.43}, "film": {"formula": "PrMg", "space_group": "Pm-3m", "lattice_lengths_A": [3.909, 3.909, 3.909], "face": "(110)", "cells_in_the_ending": 1, "outer_planes_before_relaxing": "PrMg, PrMg at 2.8 Å", "on_the_relaxed_bare_face": "each element's outermost atom lies at a depth of 0.0 Å for Mg and 0.2 Å for Pr", "note": "The lattice lengths are the unstrained crystal's, and the bare levels the strained film's.", "bare_work_function_eV": 3.51}, "fit": "4 cells of PrMg(110) on 3 of GaN(11-20), with [1-10] along [1-100], in 85.7 Å² and 184 atoms; the film is strained by −0.3% and −0.6% in the plane and +0.4% along its normal", "values": {"electron_barrier_eV": 1.14, "hole_barrier_eV": 2.06, "work_of_separation_J_per_m2": 2.21, "shortest_distance_across_A": 2.23, "interface_dipole_eV": -1.06}, "standard_errors": {}, "definitions": {"electron_barrier_eV": "The substrate's conduction edge less the Fermi level.", "hole_barrier_eV": "The Fermi level less the substrate's valence edge.", "work_of_separation_J_per_m2": "The energy to part the interface into two relaxed slabs, with the film still strained.", "shortest_distance_across_A": "The shortest distance between an atom of the substrate and one of the film.", "interface_dipole_eV": "How far joining raises the film's levels against the substrate's, from where a common vacuum level puts them."}, "search": ["the learned potential PET-MAD, with D3's dispersion, relaxed 32 placings, and has a work of separation of 2.23 J/m² for this one", "GaN ends, before relaxing and in one cell of its face, in Ga₂N₂, Ga₂N₂ at 1.6 Å", "PrMg ends, before relaxing and in one cell of its face, in PrMg, PrMg at 2.8 Å", "the potential has no spin, and was given La in place of Pr"], "other_endings": [], "bonding": "shortest distance across 2.23 Å (Mg–N, the film's atom first); contacts within 1.17 times their covalent radii and 0.7 Å of both atoms' shortest: Mg–N 4.7 per nm² at 2.23–2.27 Å, Pr–N 7.0 per nm² at 2.38–2.83 Å, Mg–Ga 7.0 per nm² at 2.57–2.81 Å, Pr–Ga 7.0 per nm² at 2.94–3.04 Å", "structure": {"cell_A": [[0.0, 5.512, 0.0], [-15.548, 0.0, 0.0], [0.0, 0.0, 44.8]], "symbols": "Ga Ga N N Ga Ga N N Ga Ga N N Ga Ga N N Ga Ga N N Ga Ga N N Ga Ga N N Ga Ga N N Ga Ga N N Ga Ga N N Ga Ga N N Ga Ga N N Ga Ga N N Ga Ga N N Ga Ga N N Ga Ga N N Ga Ga N N Ga Ga N N Ga Ga N N Ga Ga N N Ga Ga N N Ga Ga N N Ga Ga N N Ga Ga N N Ga Ga N N Ga Ga N N Ga Ga N N Ga Ga N N Ga Ga N N Ga Ga N N Ga Ga N N Ga Ga N N Ga Ga N N Ga Ga N N Ga Ga N N Ga Ga N N Pr Mg Pr Mg Pr Mg Pr Mg Pr Mg Pr Mg Pr Mg Pr Mg Pr Mg Pr Mg Pr Mg Pr Mg Pr Mg Pr Mg Pr Mg Pr Mg Pr Mg Pr Mg Pr Mg Pr Mg", "substrate_atoms": 144, "positions_from_the_learned_potential_A": [[-5.31, 0.73, 7.26], [-7.9, 4.78, 7.26], [-7.12, 0.93, 7.04], [-9.71, 4.57, 7.04], [-5.18, 3.65, 8.58], [-7.77, 1.86, 8.58], [-7.13, 3.68, 8.62], [-9.72, 1.84, 8.62], [-5.19, 0.91, 10.24], [-7.78, 4.6, 10.24], [-7.14, 0.93, 10.21], [-9.73, 4.58, 10.21], [-5.18, 3.67, 11.81], [-7.77, 1.84, 11.81], [-7.14, 3.67, 11.81], [-9.73, 1.84, 11.81], [-5.18, 0.92, 13.4], [-7.77, 4.59, 13.4], [-7.14, 0.92, 13.4], [-9.73, 4.59, 13.4], [-5.18, 3.67, 14.99], [-7.77, 1.84, 14.99], [-7.14, 3.67, 14.99], [-9.73, 1.84, 14.99], [-5.18, 0.92, 16.58], [-7.77, 4.59, 16.58], [-7.14, 0.92, 16.58], [-9.73, 4.59, 16.58], [-5.18, 3.67, 18.17], [-7.77, 1.84, 18.17], [-7.14, 3.67, 18.17], [-9.73, 1.84, 18.17], [-5.18, 0.92, 19.76], [-7.78, 4.6, 19.73], [-7.14, 0.92, 19.76], [-9.73, 4.58, 19.76], [-5.18, 3.68, 21.33], [-7.77, 1.85, 21.33], [-7.13, 3.68, 21.3], [-9.72, 1.81, 21.38], [-5.18, 0.93, 22.99], [-7.79, 4.61, 22.83], [-7.14, 0.92, 22.94], [-9.73, 4.53, 22.92], [-5.24, 3.64, 24.45], [-7.76, 1.89, 24.51], [-7.16, 3.68, 24.35], [-9.75, 1.63, 24.69], [-0.13, 0.73, 7.26], [-2.72, 4.78, 7.26], [-1.93, 0.93, 7.04], [-4.52, 4.57, 7.04], [-0.0, 3.65, 8.58], [-2.59, 1.86, 8.58], [-1.95, 3.68, 8.62], [-4.54, 1.84, 8.62], [-0.01, 0.91, 10.24], [-2.6, 4.6, 10.24], [-1.96, 0.93, 10.21], [-4.55, 4.58, 10.21], [-0.0, 3.67, 11.81], [-2.59, 1.84, 11.81], [-1.95, 3.67, 11.81], [-4.54, 1.84, 11.81], [-0.0, 0.92, 13.4], [-2.59, 4.59, 13.4], [-1.95, 0.92, 13.4], [-4.54, 4.59, 13.4], [-0.0, 3.67, 14.99], [-2.59, 1.84, 14.99], [-1.95, 3.67, 14.99], [-4.54, 1.84, 14.99], [-0.0, 0.92, 16.58], [-2.59, 4.59, 16.58], [-1.95, 0.92, 16.58], [-4.54, 4.59, 16.58], [-0.0, 3.67, 18.17], [-2.59, 1.84, 18.17], [-1.95, 3.67, 18.17], [-4.54, 1.84, 18.17], [-0.01, 0.91, 19.73], [-2.59, 4.6, 19.76], [-1.96, 0.93, 19.76], [-4.53, 4.6, 19.76], [-15.55, 3.67, 21.33], [-2.61, 1.87, 21.33], [-1.95, 3.7, 21.38], [-4.56, 1.84, 21.38], [-0.02, 0.91, 22.83], [-2.57, 4.65, 22.96], [-1.96, 0.98, 22.92], [-4.52, 4.61, 22.94], [-15.54, 3.63, 24.51], [-2.51, 1.96, 24.53], [-1.97, 3.88, 24.69], [-4.53, 1.79, 24.64], [-10.49, 0.73, 7.26], [-13.08, 4.78, 7.26], [-12.3, 0.93, 7.04], [-14.89, 4.57, 7.04], [-10.37, 3.65, 8.58], [-12.96, 1.86, 8.58], [-12.32, 3.68, 8.62], [-14.91, 1.84, 8.62], [-10.37, 0.91, 10.24], [-12.96, 4.6, 10.24], [-12.33, 0.93, 10.21], [-14.92, 4.58, 10.21], [-10.37, 3.67, 11.81], [-12.96, 1.84, 11.81], [-12.32, 3.67, 11.81], [-14.91, 1.84, 11.81], [-10.37, 0.92, 13.4], [-12.96, 4.59, 13.4], [-12.32, 0.92, 13.4], [-14.91, 4.59, 13.4], [-10.37, 3.67, 14.99], [-12.96, 1.84, 14.99], [-12.32, 3.67, 14.99], [-14.91, 1.84, 14.99], [-10.37, 0.92, 16.58], [-12.96, 4.59, 16.58], [-12.32, 0.92, 16.58], [-14.91, 4.59, 16.58], [-10.37, 3.67, 18.17], [-12.96, 1.84, 18.17], [-12.32, 3.67, 18.17], [-14.91, 1.84, 18.17], [-10.36, 0.91, 19.76], [-12.96, 4.59, 19.76], [-12.31, 0.91, 19.76], [-14.91, 4.6, 19.76], [-10.39, 3.64, 21.33], [-12.95, 1.83, 21.33], [-12.33, 3.67, 21.38], [-14.9, 1.84, 21.3], [-10.34, 0.86, 22.96], [-12.95, 4.59, 22.99], [-12.29, 0.91, 22.94], [-14.91, 4.6, 22.94], [-10.28, 3.55, 24.52], [-13.01, 1.88, 24.45], [-12.3, 3.73, 24.64], [-14.93, 1.84, 24.35], [-15.29, 0.02, 37.76], [-1.69, 2.78, 37.74], [-15.29, 2.79, 35.01], [-1.69, 0.03, 35.04], [-15.29, 0.03, 32.2], [-1.69, 2.78, 32.2], [-15.27, 2.85, 29.51], [-1.71, 0.02, 29.22], [-15.34, 0.51, 26.3], [-1.6, 3.06, 26.82], [-3.63, 0.02, 37.76], [-5.58, 2.78, 37.74], [-3.63, 2.79, 35.01], [-5.57, 0.03, 35.04], [-3.63, 0.03, 32.2], [-5.58, 2.78, 32.2], [-3.64, 2.74, 29.51], [-5.55, 5.46, 29.2], [-3.63, 5.44, 26.27], [-5.67, 2.32, 26.72], [-7.52, 0.02, 37.76], [-9.46, 2.78, 37.74], [-7.52, 2.79, 35.01], [-9.46, 0.03, 35.04], [-7.52, 0.03, 32.2], [-9.46, 2.78, 32.2], [-7.49, 2.66, 29.51], [-9.49, 5.49, 29.22], [-7.57, 5.01, 26.3], [-9.38, 2.45, 26.83], [-11.41, 0.02, 37.76], [-13.35, 2.78, 37.74], [-11.41, 2.79, 35.01], [-13.35, 0.03, 35.04], [-11.41, 0.03, 32.2], [-13.35, 2.78, 32.2], [-11.42, 2.77, 29.51], [-13.33, 0.04, 29.2], [-11.4, 0.07, 26.26], [-13.44, 3.19, 26.72]], "relaxed_positions_A": [[-5.31, 0.73, 7.26], [-7.9, 4.78, 7.26], [-7.12, 0.93, 7.04], [-9.71, 4.57, 7.04], [-5.18, 3.65, 8.58], [-7.77, 1.86, 8.58], [-7.13, 3.68, 8.62], [-9.72, 1.84, 8.62], [-5.19, 0.91, 10.24], [-7.78, 4.6, 10.24], [-7.14, 0.93, 10.21], [-9.73, 4.58, 10.21], [-5.18, 3.67, 11.81], [-7.77, 1.84, 11.81], [-7.14, 3.67, 11.81], [-9.73, 1.84, 11.81], [-5.18, 0.92, 13.4], [-7.77, 4.59, 13.4], [-7.14, 0.92, 13.4], [-9.73, 4.59, 13.4], [-5.18, 3.67, 14.99], [-7.77, 1.84, 14.99], [-7.14, 3.67, 14.99], [-9.73, 1.84, 14.99], [-5.18, 0.92, 16.58], [-7.77, 4.59, 16.58], [-7.14, 0.92, 16.58], [-9.73, 4.59, 16.58], [-5.18, 3.67, 18.17], [-7.77, 1.84, 18.17], [-7.14, 3.67, 18.17], [-9.73, 1.84, 18.17], [-5.19, 0.92, 19.77], [-7.78, 4.6, 19.73], [-7.14, 0.92, 19.76], [-9.73, 4.58, 19.76], [-5.18, 3.69, 21.34], [-7.77, 1.86, 21.34], [-7.13, 3.69, 21.3], [-9.72, 1.82, 21.38], [-5.17, 0.95, 23.0], [-7.8, 4.62, 22.85], [-7.13, 0.93, 22.94], [-9.74, 4.55, 22.91], [-5.2, 3.73, 24.48], [-7.75, 1.91, 24.52], [-7.15, 3.7, 24.36], [-9.76, 1.68, 24.7], [-0.13, 0.73, 7.26], [-2.72, 4.78, 7.26], [-1.93, 0.93, 7.04], [-4.52, 4.57, 7.04], [-0.0, 3.65, 8.58], [-2.59, 1.86, 8.58], [-1.95, 3.68, 8.62], [-4.54, 1.84, 8.62], [-0.01, 0.91, 10.24], [-2.6, 4.6, 10.24], [-1.96, 0.93, 10.21], [-4.55, 4.58, 10.21], [-0.0, 3.67, 11.81], [-2.59, 1.84, 11.81], [-1.95, 3.67, 11.81], [-4.54, 1.84, 11.81], [-0.0, 0.92, 13.4], [-2.59, 4.59, 13.4], [-1.95, 0.92, 13.4], [-4.54, 4.59, 13.4], [-0.0, 3.67, 14.99], [-2.59, 1.84, 14.99], [-1.95, 3.67, 14.99], [-4.54, 1.84, 14.99], [-0.0, 0.92, 16.58], [-2.59, 4.59, 16.58], [-1.95, 0.92, 16.58], [-4.54, 4.59, 16.58], [-0.0, 3.67, 18.17], [-2.59, 1.84, 18.17], [-1.95, 3.67, 18.17], [-4.54, 1.84, 18.17], [-0.01, 0.91, 19.73], [-2.59, 4.6, 19.77], [-1.96, 0.93, 19.76], [-4.54, 4.6, 19.75], [-15.54, 3.65, 21.34], [-2.61, 1.86, 21.34], [-1.95, 3.7, 21.38], [-4.56, 1.85, 21.37], [-0.03, 0.89, 22.85], [-2.58, 4.63, 22.99], [-1.97, 0.96, 22.91], [-4.52, 4.62, 22.91], [-15.52, 3.61, 24.52], [-2.53, 1.91, 24.54], [-1.98, 3.83, 24.7], [-4.53, 1.81, 24.64], [-10.49, 0.73, 7.26], [-13.08, 4.78, 7.26], [-12.3, 0.93, 7.04], [-14.89, 4.57, 7.04], [-10.37, 3.65, 8.58], [-12.96, 1.86, 8.58], [-12.32, 3.68, 8.62], [-14.91, 1.84, 8.62], [-10.37, 0.91, 10.24], [-12.96, 4.6, 10.24], [-12.33, 0.93, 10.21], [-14.92, 4.58, 10.21], [-10.37, 3.67, 11.81], [-12.96, 1.84, 11.81], [-12.32, 3.67, 11.81], [-14.91, 1.84, 11.81], [-10.37, 0.92, 13.4], [-12.96, 4.59, 13.4], [-12.32, 0.92, 13.4], [-14.91, 4.59, 13.4], [-10.37, 3.67, 14.99], [-12.96, 1.84, 14.99], [-12.32, 3.67, 14.99], [-14.91, 1.84, 14.99], [-10.37, 0.92, 16.58], [-12.96, 4.59, 16.58], [-12.32, 0.92, 16.58], [-14.91, 4.59, 16.58], [-10.37, 3.67, 18.17], [-12.96, 1.84, 18.17], [-12.32, 3.67, 18.17], [-14.91, 1.84, 18.17], [-10.36, 0.91, 19.77], [-12.96, 4.59, 19.77], [-12.31, 0.91, 19.75], [-14.91, 4.59, 19.76], [-10.39, 3.65, 21.34], [-12.96, 1.82, 21.34], [-12.33, 3.66, 21.37], [-14.9, 1.83, 21.3], [-10.35, 0.88, 22.99], [-12.95, 4.56, 23.0], [-12.3, 0.89, 22.91], [-14.91, 4.58, 22.94], [-10.31, 3.6, 24.54], [-12.98, 1.78, 24.48], [-12.3, 3.7, 24.64], [-14.92, 1.82, 24.36], [-15.16, -0.01, 37.71], [-1.56, 2.75, 37.69], [-15.16, 2.76, 34.95], [-1.55, 0.01, 34.98], [-15.16, 0.0, 32.14], [-1.55, 2.76, 32.14], [-15.12, 2.84, 29.42], [-1.57, 0.01, 29.27], [-15.23, 0.48, 26.31], [-1.55, 2.98, 26.76], [-3.5, -0.01, 37.71], [-5.44, 2.75, 37.69], [-3.5, 2.76, 34.95], [-5.44, 0.01, 34.98], [-3.5, 0.0, 32.14], [-5.44, 2.76, 32.14], [-3.5, 2.73, 29.48], [-5.43, 5.48, 29.26], [-3.49, 5.36, 26.4], [-5.45, 2.3, 26.6], [-7.39, -0.01, 37.71], [-9.33, 2.75, 37.69], [-7.39, 2.76, 34.95], [-9.32, 0.01, 34.98], [-7.38, 0.0, 32.14], [-9.33, 2.76, 32.14], [-7.35, 2.68, 29.42], [-9.34, 5.51, 29.27], [-7.46, 5.03, 26.31], [-9.33, 2.53, 26.76], [-11.27, -0.01, 37.71], [-13.22, 2.75, 37.69], [-11.27, 2.76, 34.95], [-13.21, 0.01, 34.98], [-11.27, 0.0, 32.14], [-13.22, 2.76, 32.14], [-11.27, 2.78, 29.48], [-13.2, 0.04, 29.26], [-11.26, 0.15, 26.4], [-13.22, 3.21, 26.6]], "largest_force_eV_per_A": 0.06}, "run_times": ["structure search with the learned potential PET-MAD and D3 (184 atoms): 396 s on 16 vCPUs (AMD EPYC).", "r²SCAN+rVV10 potentials and edges of a bulk crystal in our DFT code (4 atoms): 6 s on 16 vCPUs (Intel Xeon).", "HSE06 band edges of a bulk crystal in our DFT code (4 atoms): 9 s on 16 vCPUs (Intel Xeon).", "r²SCAN+rVV10 relaxation of a slab in our DFT code, 3 runs (40 to 184 atoms): 132 to 1,359 s each on 16 vCPUs (AMD EPYC, Intel Xeon).", "r²SCAN+rVV10 single point of a slab in our DFT code, 3 runs (40 to 184 atoms): 44 to 390 s each on 16 vCPUs (Intel Xeon)."]}